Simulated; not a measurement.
{"series": "Adsorption of H on hexagonal La₂O₃(0001)", "what_changes": "how the surface is ended", "about": "These values are gathered from the members' own records, and the series may have further members that aren't given here. A pair of members is compared in the methods that have both. The methods disagree on it if two put it in opposite orders, each by more than any stated margin, and it's otherwise too close to tell if one is within that margin. Signs are counted likewise. A percentage is null where the mean size is within the margin. Agreement between methods doesn't show that they're right.", "quantities": [{"quantity": "adsorption energy, in eV", "methods_and_checks": ["Plane-wave PAW DFT, with one adsorbate in a periodic slab's cell. A learned potential proposed the poses, r²SCAN+rVV10 relaxed the best, and the other functionals took its lowest structure, which they relaxed again on metals and left as it was elsewhere, so another form may be lower in them. Each value is for the lowest structure found in which the adsorbate stays whole, counted from the clean slab and the free adsorbate, and is negative for binding. A member that reacted in every start, or in effect in its lowest structure, is missing. Reactions weren't searched for and no barrier was calculated, so a member with no remark on a lower product may be only metastable too. Members can also differ in their cell, as each one's coverage shows, and unlike surfaces in their slab's thickness and in how fully they're ended."], "members": [{"member": "bare hexagonal La₂O₃(0001)", "note": "0.8 per nm²; H bonded to the surface's O at 0.97 Å; its class is unchecked against measurements", "r²SCAN+rVV10": -0.81, "rev-vdW-DF2": -0.87, "RPBE-D3": -0.65, "HSE06-D3": -0.84, "ωB97M-V": -0.53}, {"member": "fluorinated hexagonal La₂O₃(0001), with 15.0 F per nm²", "note": "0.8 per nm²; H bonded to the surface's O at 0.99 Å, reaching below the outermost atoms; counted from a metastable form of the clean slab; on a denser k-mesh than usual; its class is unchecked against measurements", "r²SCAN+rVV10": -0.67, "rev-vdW-DF2": -0.78, "RPBE-D3": -0.76}, {"member": "hydroxylated hexagonal La₂O₃(0001), with 10.0 OH per nm²", "note": "0.8 per nm²; H bonded to the surface's O at 1.00 Å, reaching below the outermost atoms; counted from a metastable form of the clean slab; on a denser k-mesh than usual; this state may have a partly filled band, so its energy may depend more than usual on the coverage; its class is unchecked against measurements; its own record has a doubt", "r²SCAN+rVV10": -1.09, "rev-vdW-DF2": -1.24, "RPBE-D3": -0.93}], "agreement": {"margin": 0.05, "all methods": {"on_each_member's_sign": {"agree": 3, "disagree": 0}, "on_each_pair's_order": {"agree": 2, "disagree": 1}}, "rev-vdW-DF2 against r²SCAN+rVV10": {"on_each_member's_sign": {"agree": 3, "disagree": 0}, "on_each_pair's_order": {"agree": 3, "disagree": 0}, "mean_difference": -0.107, "mean_absolute_difference_as_percent_of_the_mean_size": 12.5, "mean_absolute_difference_in_changes_between_members_as_percent_of_their_mean_size": 21.4}, "RPBE-D3 against r²SCAN+rVV10": {"on_each_member's_sign": {"agree": 3, "disagree": 0}, "on_each_pair's_order": {"agree": 2, "disagree": 1}, "mean_difference": 0.0767, "mean_absolute_difference_as_percent_of_the_mean_size": 16.0, "mean_absolute_difference_in_changes_between_members_as_percent_of_their_mean_size": 59.5}}}]}